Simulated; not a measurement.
{"formula": "IrVTe4", "space_group": "Pmn2_1", "property": "Bader charges", "method": {"name": "r²SCAN+rVV10, with Bader's analysis of the density", "program": "our DFT code", "known_error": "In our tests on over 100 crystals, our DFT code's and VASP's mean charges of an element differed by 0.01 e in the median, and by about 0.3 e at most, in perchlorates, where our DFT code's match a calculation with all the electrons."}, "notes": ["Sites are numbered by element in the order of the structure's list, and are given only where an element's atoms differ by 0.05 e or more.", "A Bader charge is not an oxidation state: in a salt it's usually smaller, and in an alloy it also counts how the atoms share the space.", "Our own script averages the atoms' charges, and gives any maximum of the density on a bond between two like atoms of a non-metal or metalloid to those atoms.", "Electrons between the atoms, as in an electride, count as an atom's unless the density has a maximum there.", "The values leave out spin–orbit coupling.", "The remaining notes are on the crystal's structure and ground state.", "r²SCAN+rVV10 can give a metal moments that are too large, or that the real one lacks, and can choose the wrong order."], "caution": "The crystal's structure or ground state is in some doubt; see the notes after the results.", "values": {"mean_charges_e": {"Ir": -0.48, "V": 1.14, "Te": -0.17}, "charges_of_unlike_sites_e": {"Te1": 0.26, "Te2": -0.32, "Te3": -0.49, "Te4": -0.32, "Te5": -0.49, "Te6": -0.11, "Te7": 0.28, "Te8": -0.13}, "mean_basin_volumes_Å3": {"Ir": 19.5, "V": 11.1, "Te": 30.6}}, "structure": {"cell": {"a": 3.832, "b": 12.487, "c": 12.792}, "sites": [["Ir", "2a", 0, 0.0357, 0], ["Ir", "2a", 0, 0.2507, 0.4951], ["V", "2a", 0, 0.5494, 0.0062], ["V", "2a", 0, 0.7627, 0.493], ["Te", "2a", 0, 0.0622, 0.3939], ["Te", "2a", 0, 0.1876, 0.8555], ["Te", "2a", 0, 0.3493, 0.1063], ["Te", "2a", 0, 0.3996, 0.6434], ["Te", "2a", 0, 0.5622, 0.3957], ["Te", "2a", 0, 0.6889, 0.8592], ["Te", "2a", 0, 0.8476, 0.1007], ["Te", "2a", 0, 0.906, 0.6362]], "relaxed_in": "r²SCAN+rVV10", "starting_structure": "a guess, made by putting other elements into another crystal's structure, and relaxing or resizing it with learned potentials"}, "ground_state": {"method": "r²SCAN+rVV10", "program": "our DFT code", "energy_above_hull_meV_per_atom": 49, "magnetic_order": "antiferromagnetic", "kind_of_order_is_decided_in_this_method": false}, "notes_on_the_results": {"notes": ["The remaining notes are on the crystal's structure and ground state.", "The magnetic order is undecided, since the lowest states are too close to rank with confidence."]}, "run_times": {"this_property": ["Our DFT code, r²SCAN+rVV10 single point with Bader charges (48 atoms, 72 k-points, spin-polarised): 42 min on 16 vCPUs (Intel Xeon)."]}}